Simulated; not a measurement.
{"material": "Cmcm BaZnOS(010) on P-3m1 BaMg₂As₂(0001)", "family": "junctions of semiconductors and insulators", "design": {"substrate": "BaMg2As2", "film": "BaZnOS", "fit": 1}, "method": "One abrupt interface between two stoichiometric slabs in vacuum, at 0 K, with the film strained to the substrate. Indices are on the axes of each space group's standard setting. Each crystal was relaxed beforehand in r²SCAN+rVV10 in VASP. The learned potential PET-MAD ranked its faces and endings, and with D3 chose the arrangement, and but for magnetic metals and some other magnets set the film's thinning and inner displacements and each slab's far face, which DFT holds as they are. r²SCAN+rVV10 in our DFT code (PAW, 480 eV, dipole correction) relaxed up to 6 Å on each side of the interface, and the same atoms of each slab alone, for up to three pairs of endings. The values are those of the pair with the highest work of separation less the cost of its two cuts, which is the potential's less what the bare slabs gain in DFT. Band edges are those of the unstrained bulk crystals in HSE06, plus any spin–orbit shift from r²SCAN in VASP, lined up by the atoms' potentials in each slab's middle, and followed to the interface along any field there.", "check_against_measurements": {"summary": "The valence offsets were compared with published measurements on 103 pairs, whatever face was measured, and the conduction offsets on 40, many of them derived from measured gaps. They were 0.91 and 0.93 eV off (root mean square). Half of the valence offsets were within 0.38 eV, but 19 missed by over 1 eV, and the worst by 3.9 eV. Sorted afterwards, those with a face that is said to be made neutral by a partly filled plane, or with a warning of a field, did no better than predicting no change, and those with a gap of over 6 eV were about 1.2 eV off. The work and the dipole are unchecked. About a fifth of the library was added after this comparison: most of its magnets, ordered alloys and semimetals, every crystal of over 24 atoms, and those with Pr, Nd or a noble gas.", "properties": {"valence offset": {"bar": "missed, with a mean error in a change of 0.92 eV, against a bar of 0.35 and 1.76 for predicting no change", "least_change_taken_as_resolved": "0.95 eV"}, "conduction offset": {"bar": "missed, with a mean error in a change of 0.70 eV, against a bar of 0.35 and 1.42 for predicting no change", "least_change_taken_as_resolved": "0.95 eV"}}}, "known_limit": "Our DFT code often warns that a k-mesh, which is shifted off Γ, lacks the crystal's symmetry. For 107 bulk crystals with that warning, the HSE06 gaps were within 0.1 eV of VASP's. Its effect on the slabs is untested.", "warnings": ["Nothing tests how far the two crystals would react in time, or whether this interface could be grown. Other faces, endings or oxygen contents can give very different values."], "substrate": {"formula": "BaMg2As2", "space_group": "P-3m1", "lattice_lengths_A": [4.468, 4.468, 7.729], "face": "(0001)", "cells_in_the_ending": 1, "outer_planes_before_relaxing": "Mg, As at 0.8 Å, Ba at 2.9 Å", "on_the_relaxed_bare_face": "each element's outermost atom lies at a depth of 0.0 Å for Mg, 0.6 Å for As and 2.8 Å for Ba", "hse06_gap_eV": 1.57, "r2scan_rvv10_gap_without_spin_orbit_coupling_eV": 1.4, "spin_orbit_coupling_included": true, "bare_ionisation_energy_eV": 4.26, "bare_electron_affinity_eV": 2.69}, "film": {"formula": "BaZnOS", "space_group": "Cmcm", "lattice_lengths_A": [3.932, 12.838, 6.094], "face": "(010)", "cells_in_the_ending": 1, "outer_planes_before_relaxing": "S, BaZn at 1.2 Å, O₂ at 2.5 Å", "on_the_relaxed_bare_face": "each element's outermost atom lies at a depth of 0.0 Å for S, 1.2 Å for Ba, 1.2 Å for Zn and 2.5 Å for O", "note": "The lattice lengths are the unstrained crystal's, and the bare levels the strained film's.", "hse06_gap_eV": 3.38, "r2scan_rvv10_gap_without_spin_orbit_coupling_eV": 2.62, "spin_orbit_coupling_included": true, "bare_ionisation_energy_eV": 6.4, "bare_electron_affinity_eV": 3.02}, "fit": "6 cells of BaZnOS(010) on 8 of BaMg₂As₂(0001), with [100] along [1-100], in 138.3 Å² and 264 atoms; the film is strained by −1.6% and −2.2% in the plane and +1.7% along its normal", "values": {"valence_offset_eV": -2.22, "conduction_offset_eV": -0.42, "work_of_separation_J_per_m2": 0.59, "shortest_distance_across_A": 2.46, "interface_dipole_eV": -0.08, "alignment": "staggered (type II), with the lower conduction edge in BaZnOS and the higher valence edge in BaMg₂As₂"}, "standard_errors": {}, "definitions": {"valence_offset_eV": "The film's valence edge less the substrate's.", "conduction_offset_eV": "The film's conduction edge less the substrate's.", "work_of_separation_J_per_m2": "The energy to part the interface into two relaxed slabs, with the film still strained.", "shortest_distance_across_A": "The shortest distance between an atom of the substrate and one of the film.", "interface_dipole_eV": "How far joining raises the film's levels against the substrate's, from where a common vacuum level puts them."}, "search": ["the learned potential PET-MAD, with D3's dispersion, relaxed 32 placings, and has a work of separation of 0.62 J/m² for this one", "BaMg₂As₂ ends, before relaxing and in one cell of its face, in Mg, As at 0.8 Å, Ba at 2.9 Å", "BaZnOS ends, before relaxing and in one cell of its face, in S, BaZn at 1.2 Å, O₂ at 2.5 Å"], "other_endings": [], "bonding": "shortest distance across 2.46 Å (S–Mg, the film's atom first); contacts within 1.17 times their covalent radii and 0.7 Å of both atoms' shortest: S–Mg 3.6 per nm² at 2.46–2.65 Å, Ba–Mg 1.4 per nm² at 3.75–3.77 Å", "structure": {"cell_A": [[0.0, 7.739, 0.0], [-17.872, 0.0, 0.0], [0.0, 0.0, 56.0]], "symbols": "Mg As Ba As Mg Mg As Ba As Mg Mg As Ba As Mg Mg As Ba As Mg Mg As Ba As Mg Mg As Ba As Mg Mg As Ba As Mg Mg As Ba As Mg Mg As Ba As Mg Mg As Ba As Mg Mg As Ba As Mg Mg As Ba As Mg Mg As Ba As Mg Mg As Ba As Mg Mg As Ba As Mg Mg As Ba As Mg Mg As Ba As Mg Mg As Ba As Mg Mg As Ba As Mg Mg As Ba As Mg Mg As Ba As Mg Mg As Ba As Mg Mg As Ba As Mg Mg As Ba As Mg S Ba Zn O O Zn Ba S S Ba Zn O O Zn Ba S S Ba Zn O O Zn Ba S S Ba Zn O O Zn Ba S S Ba Zn O O Zn Ba S S Ba Zn O O Zn Ba S S Ba Zn O O Zn Ba S S Ba Zn O O Zn Ba S S Ba Zn O O Zn Ba S S Ba Zn O O Zn Ba S S Ba Zn O O Zn Ba S S Ba Zn O O Zn Ba S S Ba Zn O O Zn Ba S S Ba Zn O O Zn Ba S S Ba Zn O O Zn Ba S S Ba Zn O O Zn Ba S S Ba Zn O O Zn Ba S S Ba Zn O O Zn Ba S", "substrate_atoms": 120, "positions_from_the_learned_potential_A": [[-11.17, 1.29, 7.28], [-13.41, 2.58, 7.86], [-13.4, 0.0, 10.05], [-11.17, 1.29, 12.16], [-13.4, 2.58, 12.96], [-11.17, 1.29, 14.85], [-13.4, 2.58, 15.65], [-13.4, -0.0, 17.77], [-11.17, 1.29, 19.89], [-13.4, 2.58, 20.69], [-11.17, 1.29, 22.58], [-13.4, 2.58, 23.38], [-13.43, 0.05, 25.5], [-11.19, 1.29, 28.14], [-13.53, 2.63, 28.37], [-13.41, 5.16, 7.28], [-15.64, 6.45, 7.86], [-15.64, 3.87, 10.05], [-13.4, 5.16, 12.16], [-15.64, 6.45, 12.96], [-13.4, 5.16, 14.85], [-15.64, 6.45, 15.65], [-15.64, 3.87, 17.77], [-13.4, 5.16, 19.89], [-15.64, 6.45, 20.69], [-13.4, 5.16, 22.58], [-15.64, 6.45, 23.38], [-15.66, 3.87, 25.52], [-13.37, 5.13, 27.38], [-15.41, 6.49, 28.36], [-6.71, 1.29, 7.28], [-8.94, 2.58, 7.86], [-8.93, 0.0, 10.05], [-6.7, 1.29, 12.16], [-8.94, 2.58, 12.96], [-6.7, 1.29, 14.85], [-8.94, 2.58, 15.65], [-8.94, -0.0, 17.77], [-6.7, 1.29, 19.89], [-8.94, 2.58, 20.69], [-6.7, 1.29, 22.58], [-8.94, 2.58, 23.38], [-8.9, 0.05, 25.5], [-6.57, 1.33, 27.75], [-8.84, 2.63, 28.38], [-8.94, 5.16, 7.28], [-11.17, 6.45, 7.86], [-11.17, 3.87, 10.05], [-8.94, 5.16, 12.16], [-11.17, 6.45, 12.96], [-8.94, 5.16, 14.85], [-11.17, 6.45, 15.65], [-11.17, 3.87, 17.77], [-8.94, 5.16, 19.89], [-11.17, 6.45, 20.69], [-8.94, 5.16, 22.58], [-11.17, 6.45, 23.38], [-11.17, 3.79, 25.48], [-8.97, 5.13, 27.36], [-11.16, 6.4, 28.03], [-2.24, 1.29, 7.28], [-4.47, 2.58, 7.86], [-4.47, 0.0, 10.05], [-2.23, 1.29, 12.16], [-4.47, 2.58, 12.96], [-2.23, 1.29, 14.85], [-4.47, 2.58, 15.65], [-4.47, -0.0, 17.77], [-2.23, 1.29, 19.89], [-4.47, 2.58, 20.69], [-2.23, 1.29, 22.58], [-4.47, 2.58, 23.38], [-4.52, 7.7, 25.54], [-2.22, 1.25, 27.29], [-4.22, 2.62, 28.28], [-4.47, 5.16, 7.28], [-6.71, 6.45, 7.86], [-6.7, 3.87, 10.05], [-4.47, 5.16, 12.16], [-6.7, 6.45, 12.96], [-4.47, 5.16, 14.85], [-6.7, 6.45, 15.65], [-6.7, 3.87, 17.77], [-4.47, 5.16, 19.89], [-6.7, 6.45, 20.69], [-4.47, 5.16, 22.58], [-6.7, 6.45, 23.38], [-6.66, 3.87, 25.56], [-4.58, 5.21, 27.93], [-6.95, 6.52, 28.36], [-15.64, 1.29, 7.28], [-0.0, 2.58, 7.86], [-17.87, 0.0, 10.05], [-15.64, 1.29, 12.16], [0.0, 2.58, 12.96], [-15.64, 1.29, 14.85], [0.0, 2.58, 15.65], [0.0, 0.0, 17.77], [-15.64, 1.29, 19.89], [0.0, 2.58, 20.69], [-15.64, 1.29, 22.58], [0.0, 2.58, 23.38], [-17.84, 7.67, 25.52], [-15.73, 1.28, 27.65], [-0.13, 2.56, 28.13], [-0.0, 5.16, 7.28], [-2.24, 6.45, 7.86], [-2.23, 3.87, 10.05], [0.0, 5.16, 12.16], [-2.23, 6.45, 12.96], [0.0, 5.16, 14.85], [-2.23, 6.45, 15.65], [-2.23, 3.87, 17.77], [0.0, 5.16, 19.89], [-2.23, 6.45, 20.69], [0.0, 5.16, 22.58], [-2.23, 6.45, 23.38], [-2.25, 3.92, 25.47], [-17.77, 5.18, 28.05], [-2.26, 6.49, 28.39], [-11.3, 3.1, 48.72], [-8.32, 3.1, 47.51], [-11.3, 1.17, 47.51], [-9.79, 1.16, 46.19], [-12.82, 1.17, 46.2], [-8.32, 5.04, 44.88], [-11.3, 3.11, 44.82], [-8.32, 3.1, 43.65], [-11.29, 1.17, 42.2], [-8.31, 1.17, 41.06], [-11.29, 3.1, 40.96], [-9.8, 3.1, 39.67], [-12.78, 3.1, 39.66], [-8.32, 3.1, 38.37], [-11.29, 5.04, 38.27], [-8.32, 1.17, 37.12], [-11.3, 3.1, 35.67], [-8.32, 3.1, 34.55], [-11.3, 1.15, 34.46], [-9.83, 1.12, 33.13], [-12.77, 1.13, 33.14], [-8.33, 5.09, 31.89], [-11.29, 3.06, 31.78], [-8.34, 3.11, 30.76], [-5.34, 3.1, 48.72], [-2.36, 3.1, 47.51], [-5.34, 1.17, 47.51], [-3.83, 1.16, 46.19], [-6.86, 1.17, 46.2], [-2.36, 5.04, 44.88], [-5.34, 3.11, 44.82], [-2.36, 3.1, 43.65], [-5.34, 1.17, 42.2], [-2.36, 1.17, 41.06], [-5.34, 3.1, 40.96], [-3.84, 3.1, 39.67], [-6.83, 3.1, 39.66], [-2.36, 3.1, 38.37], [-5.34, 5.04, 38.27], [-2.36, 1.17, 37.12], [-5.35, 3.1, 35.7], [-2.36, 3.1, 34.59], [-5.34, 1.17, 34.46], [-3.88, 1.19, 33.14], [-6.81, 1.16, 33.16], [-2.38, 4.96, 31.85], [-5.37, 3.13, 31.8], [-2.43, 3.08, 30.54], [-17.26, 3.1, 48.72], [-14.28, 3.1, 47.51], [-17.26, 1.17, 47.51], [-15.75, 1.16, 46.19], [-0.9, 1.17, 46.2], [-14.28, 5.04, 44.88], [-17.25, 3.11, 44.82], [-14.27, 3.1, 43.65], [-17.25, 1.17, 42.2], [-14.27, 1.17, 41.06], [-17.25, 3.1, 40.96], [-15.76, 3.1, 39.67], [-0.87, 3.1, 39.66], [-14.27, 3.1, 38.37], [-17.25, 5.04, 38.27], [-14.27, 1.17, 37.12], [-17.24, 3.11, 35.69], [-14.28, 3.1, 34.55], [-17.26, 1.18, 34.43], [-15.8, 1.17, 33.11], [-0.85, 1.22, 33.11], [-14.25, 5.07, 31.88], [-17.25, 3.15, 31.74], [-14.24, 3.11, 30.71], [-11.3, 6.97, 48.72], [-8.32, 6.97, 47.51], [-11.3, 5.04, 47.51], [-9.79, 5.03, 46.19], [-12.82, 5.04, 46.2], [-8.32, 1.17, 44.88], [-11.3, 6.97, 44.82], [-8.32, 6.97, 43.65], [-11.29, 5.04, 42.2], [-8.31, 5.03, 41.06], [-11.29, 6.97, 40.96], [-9.8, 6.97, 39.67], [-12.78, 6.97, 39.66], [-8.32, 6.97, 38.37], [-11.29, 1.17, 38.27], [-8.32, 5.04, 37.12], [-11.3, 6.97, 35.71], [-8.31, 6.97, 34.59], [-11.3, 5.05, 34.46], [-9.84, 5.08, 33.14], [-12.77, 5.06, 33.16], [-8.3, 1.12, 31.87], [-11.29, 7.03, 31.79], [-8.27, 6.95, 30.61], [-5.34, 6.97, 48.72], [-2.36, 6.97, 47.51], [-5.34, 5.04, 47.51], [-3.83, 5.03, 46.19], [-6.86, 5.04, 46.2], [-2.36, 1.17, 44.88], [-5.34, 6.97, 44.82], [-2.36, 6.97, 43.65], [-5.34, 5.04, 42.2], [-2.36, 5.03, 41.06], [-5.34, 6.97, 40.96], [-3.84, 6.97, 39.67], [-6.83, 6.97, 39.66], [-2.36, 6.97, 38.37], [-5.34, 1.17, 38.27], [-2.36, 5.04, 37.12], [-5.32, 6.97, 35.69], [-2.36, 6.97, 34.52], [-5.34, 5.04, 34.47], [-3.88, 5.01, 33.14], [-6.81, 5.03, 33.15], [-2.37, 1.25, 31.87], [-5.31, 6.97, 31.76], [-2.36, 6.99, 30.78], [-17.26, 6.97, 48.72], [-14.28, 6.97, 47.51], [-17.26, 5.04, 47.51], [-15.75, 5.03, 46.19], [-0.9, 5.04, 46.2], [-14.28, 1.17, 44.88], [-17.25, 6.97, 44.82], [-14.27, 6.97, 43.65], [-17.25, 5.04, 42.2], [-14.27, 5.03, 41.06], [-17.25, 6.97, 40.96], [-15.76, 6.97, 39.67], [-0.87, 6.97, 39.66], [-14.27, 6.97, 38.37], [-17.25, 1.17, 38.27], [-14.27, 5.04, 37.12], [-17.27, 6.97, 35.66], [-14.29, 6.97, 34.57], [-17.26, 5.03, 34.43], [-15.8, 5.03, 33.11], [-0.85, 4.99, 33.11], [-14.29, 1.14, 31.86], [-17.26, 6.97, 31.71], [-14.28, 6.96, 30.62]], "relaxed_positions_A": [[-11.17, 1.29, 7.28], [-13.41, 2.58, 7.86], [-13.4, 0.0, 10.05], [-11.17, 1.29, 12.16], [-13.4, 2.58, 12.96], [-11.17, 1.29, 14.85], [-13.4, 2.58, 15.65], [-13.4, 0.0, 17.77], [-11.17, 1.29, 19.89], [-13.4, 2.58, 20.69], [-11.17, 1.29, 22.58], [-13.4, 2.58, 23.38], [-13.43, 0.04, 25.49], [-11.18, 1.31, 28.16], [-13.54, 2.63, 28.38], [-13.41, 5.16, 7.28], [-15.64, 6.45, 7.86], [-15.64, 3.87, 10.05], [-13.4, 5.16, 12.16], [-15.64, 6.45, 12.96], [-13.4, 5.16, 14.85], [-15.64, 6.45, 15.65], [-15.64, 3.87, 17.77], [-13.4, 5.16, 19.89], [-15.64, 6.45, 20.69], [-13.4, 5.16, 22.58], [-15.64, 6.45, 23.38], [-15.65, 3.89, 25.51], [-13.34, 5.14, 27.44], [-15.42, 6.49, 28.37], [-6.71, 1.29, 7.28], [-8.94, 2.58, 7.86], [-8.93, 0.0, 10.05], [-6.7, 1.29, 12.16], [-8.94, 2.58, 12.96], [-6.7, 1.29, 14.85], [-8.94, 2.58, 15.65], [-8.94, 0.0, 17.77], [-6.7, 1.29, 19.89], [-8.94, 2.58, 20.69], [-6.7, 1.29, 22.58], [-8.94, 2.58, 23.38], [-8.89, 0.05, 25.49], [-6.56, 1.34, 27.76], [-8.83, 2.64, 28.39], [-8.94, 5.16, 7.28], [-11.17, 6.45, 7.86], [-11.17, 3.87, 10.05], [-8.94, 5.16, 12.16], [-11.17, 6.45, 12.96], [-8.94, 5.16, 14.85], [-11.17, 6.45, 15.65], [-11.17, 3.87, 17.77], [-8.94, 5.16, 19.89], [-11.17, 6.45, 20.69], [-8.94, 5.16, 22.58], [-11.17, 6.45, 23.38], [-11.17, 3.79, 25.48], [-8.98, 5.14, 27.39], [-11.15, 6.42, 28.03], [-2.24, 1.29, 7.28], [-4.47, 2.58, 7.86], [-4.47, 0.0, 10.05], [-2.23, 1.29, 12.16], [-4.47, 2.58, 12.96], [-2.23, 1.29, 14.85], [-4.47, 2.58, 15.65], [-4.47, 0.0, 17.77], [-2.23, 1.29, 19.89], [-4.47, 2.58, 20.69], [-2.23, 1.29, 22.58], [-4.47, 2.58, 23.38], [-4.5, 7.7, 25.53], [-2.21, 1.26, 27.32], [-4.23, 2.61, 28.27], [-4.47, 5.16, 7.28], [-6.71, 6.45, 7.86], [-6.7, 3.87, 10.05], [-4.47, 5.16, 12.16], [-6.7, 6.45, 12.96], [-4.47, 5.16, 14.85], [-6.7, 6.45, 15.65], [-6.7, 3.87, 17.77], [-4.47, 5.16, 19.89], [-6.7, 6.45, 20.69], [-4.47, 5.16, 22.58], [-6.7, 6.45, 23.38], [-6.66, 3.87, 25.54], [-4.58, 5.22, 27.94], [-6.94, 6.51, 28.36], [-15.64, 1.29, 7.28], [-0.0, 2.58, 7.86], [-17.87, 0.0, 10.05], [-15.64, 1.29, 12.16], [0.0, 2.58, 12.96], [-15.64, 1.29, 14.85], [0.0, 2.58, 15.65], [0.0, 0.0, 17.77], [-15.64, 1.29, 19.89], [0.0, 2.58, 20.69], [-15.64, 1.29, 22.58], [0.0, 2.58, 23.38], [-17.84, 7.67, 25.5], [-15.73, 1.3, 27.63], [-0.12, 2.57, 28.12], [-0.0, 5.16, 7.28], [-2.24, 6.45, 7.86], [-2.23, 3.87, 10.05], [0.0, 5.16, 12.16], [-2.23, 6.45, 12.96], [0.0, 5.16, 14.85], [-2.23, 6.45, 15.65], [-2.23, 3.87, 17.77], [0.0, 5.16, 19.89], [-2.23, 6.45, 20.69], [0.0, 5.16, 22.58], [-2.23, 6.45, 23.38], [-2.25, 3.92, 25.47], [-17.77, 5.19, 28.07], [-2.26, 6.52, 28.4], [-11.31, 3.1, 48.73], [-8.33, 3.09, 47.52], [-11.31, 1.16, 47.52], [-9.8, 1.16, 46.2], [-12.83, 1.16, 46.21], [-8.33, 5.03, 44.89], [-11.31, 3.1, 44.83], [-8.33, 3.1, 43.67], [-11.3, 1.16, 42.21], [-8.32, 1.16, 41.07], [-11.3, 3.1, 40.97], [-9.81, 3.09, 39.68], [-12.79, 3.1, 39.67], [-8.32, 3.1, 38.38], [-11.3, 5.03, 38.28], [-8.33, 1.16, 37.14], [-11.3, 3.09, 35.66], [-8.33, 3.1, 34.52], [-11.3, 1.15, 34.45], [-9.84, 1.11, 33.12], [-12.76, 1.13, 33.12], [-8.33, 5.09, 31.89], [-11.3, 3.07, 31.73], [-8.32, 3.11, 30.77], [-5.35, 3.1, 48.73], [-2.37, 3.09, 47.52], [-5.35, 1.16, 47.52], [-3.84, 1.16, 46.2], [-6.87, 1.16, 46.21], [-2.37, 5.03, 44.89], [-5.35, 3.1, 44.83], [-2.37, 3.1, 43.67], [-5.35, 1.16, 42.21], [-2.37, 1.16, 41.07], [-5.34, 3.1, 40.97], [-3.85, 3.09, 39.68], [-6.83, 3.1, 39.67], [-2.37, 3.1, 38.38], [-5.35, 5.03, 38.28], [-2.37, 1.16, 37.14], [-5.36, 3.1, 35.71], [-2.37, 3.1, 34.58], [-5.34, 1.17, 34.47], [-3.88, 1.19, 33.16], [-6.81, 1.16, 33.17], [-2.39, 4.94, 31.86], [-5.37, 3.12, 31.8], [-2.43, 3.07, 30.55], [-17.26, 3.1, 48.73], [-14.28, 3.09, 47.52], [-17.26, 1.16, 47.52], [-15.76, 1.16, 46.2], [-0.91, 1.16, 46.21], [-14.29, 5.03, 44.89], [-17.26, 3.1, 44.83], [-14.28, 3.1, 43.67], [-17.26, 1.16, 42.21], [-14.28, 1.16, 41.07], [-17.26, 3.1, 40.97], [-15.77, 3.09, 39.68], [-0.88, 3.1, 39.67], [-14.28, 3.1, 38.38], [-17.26, 5.03, 38.28], [-14.28, 1.16, 37.14], [-17.25, 3.1, 35.7], [-14.28, 3.1, 34.52], [-17.26, 1.18, 34.44], [-15.8, 1.17, 33.14], [-0.85, 1.21, 33.13], [-14.27, 5.06, 31.87], [-17.26, 3.14, 31.75], [-14.27, 3.1, 30.72], [-11.31, 6.97, 48.73], [-8.33, 6.96, 47.52], [-11.31, 5.03, 47.52], [-9.8, 5.03, 46.2], [-12.83, 5.03, 46.21], [-8.33, 1.16, 44.89], [-11.31, 6.97, 44.83], [-8.33, 6.97, 43.67], [-11.3, 5.03, 42.21], [-8.32, 5.03, 41.07], [-11.3, 6.97, 40.97], [-9.81, 6.96, 39.68], [-12.79, 6.97, 39.67], [-8.32, 6.97, 38.38], [-11.3, 1.16, 38.28], [-8.33, 5.03, 37.14], [-11.31, 6.97, 35.71], [-8.32, 6.97, 34.57], [-11.3, 5.05, 34.44], [-9.84, 5.07, 33.14], [-12.77, 5.06, 33.15], [-8.3, 1.11, 31.87], [-11.3, 7.01, 31.75], [-8.26, 6.95, 30.61], [-5.35, 6.97, 48.73], [-2.37, 6.96, 47.52], [-5.35, 5.03, 47.52], [-3.84, 5.03, 46.2], [-6.87, 5.03, 46.21], [-2.37, 1.16, 44.89], [-5.35, 6.97, 44.83], [-2.37, 6.97, 43.67], [-5.35, 5.03, 42.21], [-2.37, 5.03, 41.07], [-5.34, 6.97, 40.97], [-3.85, 6.96, 39.68], [-6.83, 6.97, 39.67], [-2.37, 6.97, 38.38], [-5.35, 1.16, 38.28], [-2.37, 5.03, 37.14], [-5.33, 6.97, 35.7], [-2.36, 6.97, 34.5], [-5.34, 5.03, 34.47], [-3.88, 5.01, 33.16], [-6.81, 5.04, 33.17], [-2.37, 1.25, 31.88], [-5.32, 6.97, 31.78], [-2.37, 6.98, 30.81], [-17.26, 6.97, 48.73], [-14.28, 6.96, 47.52], [-17.26, 5.03, 47.52], [-15.76, 5.03, 46.2], [-0.91, 5.03, 46.21], [-14.29, 1.16, 44.89], [-17.26, 6.97, 44.83], [-14.28, 6.97, 43.67], [-17.26, 5.03, 42.21], [-14.28, 5.03, 41.07], [-17.26, 6.97, 40.97], [-15.77, 6.96, 39.68], [-0.88, 6.97, 39.67], [-14.28, 6.97, 38.38], [-17.26, 1.16, 38.28], [-14.28, 5.03, 37.14], [-17.28, 6.97, 35.67], [-14.29, 6.97, 34.55], [-17.27, 5.02, 34.44], [-15.8, 5.02, 33.13], [-0.86, 4.98, 33.12], [-14.3, 1.14, 31.86], [-17.28, 6.96, 31.74], [-14.31, 6.96, 30.64]], "largest_force_eV_per_A": 0.061}, "run_times": ["structure search with the learned potential PET-MAD and D3 (264 atoms): 290 s on 16 vCPUs (AMD EPYC).", "r²SCAN+rVV10 potentials and edges of a bulk crystal in our DFT code, 2 runs (5 to 8 atoms): 4 to 7 s each on 16 vCPUs (AMD EPYC, Intel Xeon).", "HSE06 band edges of a bulk crystal in our DFT code, 2 runs (5 to 8 atoms): 6 to 10 s each on 16 vCPUs (AMD EPYC).", "r²SCAN+rVV10 relaxation of a slab in our DFT code, 3 runs (120 to 264 atoms): 117 to 2,069 s each on 16 vCPUs (Intel Xeon).", "r²SCAN+rVV10 single point of a slab in our DFT code (264 atoms): 387 s on 60 vCPUs (Intel Xeon).", "r²SCAN+rVV10 single point of a slab in our DFT code, 2 runs (120 to 144 atoms): 196 to 234 s each on 16 vCPUs (Intel Xeon)."]}